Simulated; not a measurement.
{"material": "Fddd TiGe₂(111) on P6₃/mmc MoTe₂(0001)", "family": "metals on semiconductors and insulators", "design": {"substrate": "MoTe2", "film": "TiGe2", "fit": 1}, "method": "One abrupt interface between two stoichiometric slabs in vacuum, at 0 K, with the film strained to the substrate. Indices are on the axes of each space group's standard setting. Each crystal was relaxed beforehand in r²SCAN+rVV10 in VASP. The learned potential PET-MAD ranked its faces and endings, and with D3 chose the arrangement, and but for magnetic metals and some other magnets set the film's thinning and inner displacements and each slab's far face, which DFT holds as they are. r²SCAN+rVV10 in our DFT code (PAW, 480 eV, dipole correction) relaxed up to 6 Å on each side of the interface, and the same atoms of each slab alone, for up to three pairs of endings. The values are those of the pair with the highest work of separation less the cost of its two cuts, which is the potential's less what the bare slabs gain in DFT. Band edges are those of the unstrained bulk crystals in HSE06, plus any spin–orbit shift from r²SCAN in VASP, lined up by the atoms' potentials in each slab's middle, and followed to the interface along any field there.", "check_against_measurements": {"summary": "The barriers were compared with published measurements on 249 pairs, whatever face was measured and with a pair's two barriers related by its measured gap, and were 0.45 eV off for electrons and 0.53 for holes (root mean square), with the largest misses on wide gaps. Their differences between two substrates under one metal beat predicting none, though for electrons only narrowly without the gaps of over 5 eV, but those between two metals on one substrate didn't: they were 0.44 eV off against 0.38, though 70% of those measured at 0.2 eV or more had the right sign. The works were compared with those of 62 pairs, mostly from liquid drops on ceramics or glass and then raised by 28% (the median by which the solid metals' calculated surface energies exceed their liquids' measured surface tensions), and were 0.76 J/m² too high on average, most of all on nitrides, SiC and diamond, and their differences were worse than predicting none (1.04 against 0.54 J/m²). The dipole is unchecked. Where two metals' barriers were calculated to differ by 0.65 eV or more, the measured difference was typically a third of that, so a ranking of metals is the calculation's, and may not hold in real contacts. The 25 electron barriers that were calculated at 0.6 eV or less, with 1.5 eV or more for holes, were 0.5 eV too low on average. About a fifth of the library was added after this comparison: most of its magnets, ordered alloys and semimetals, every crystal of over 24 atoms, and those with Pr, Nd or a noble gas. Eleven electron barriers with those metals, seven of them Cr's, were then 0.77 eV off, or 0.43 without Cr on BN, which was 2.2 eV too low. Three more were stopped unfinished.", "properties": {"electron barrier": {"bar": "missed, with an error in a change of substrate of 0.63 eV, against a bar of 0.40 and 1.31 for predicting no change", "least_change_taken_as_resolved": "0.65 eV"}, "hole barrier": {"bar": "missed, with an error in a change of substrate of 0.80 eV, against a bar of 0.40 and 1.71 for predicting no change", "least_change_taken_as_resolved": "0.8 eV"}}, "failed": {"a barrier's change between two metals on one substrate": "an error of 0.44 eV, against a bar of 0.40 and 0.38 for predicting no change", "work of separation": "an error in a change of 1.04 J/m², against a bar of 0.45 and 0.54 for predicting no change"}}, "known_limit": "Against measurements of liquid metals on crystals with a gap, this method's works of separation did worse than predicting no change. They are those of ideal, clean faces, and can be many times the measured ones, above all on diamond, SiC and nitrides.", "warnings": ["Nothing tests how far the two crystals would react in time, or whether this interface could be grown. Other faces, endings or oxygen contents can give very different values."], "substrate": {"formula": "MoTe2", "space_group": "P6_3/mmc", "lattice_lengths_A": [3.546, 3.546, 14.239], "face": "(0001)", "cells_in_the_ending": 1, "outer_planes_before_relaxing": "Te, Mo at 1.8 Å", "on_the_relaxed_bare_face": "each element's outermost atom lies at a depth of 0.0 Å for Te and 1.8 Å for Mo", "hse06_gap_eV": 1.21, "r2scan_rvv10_gap_without_spin_orbit_coupling_eV": 0.9, "spin_orbit_coupling_included": true, "bare_ionisation_energy_eV": 5.14, "bare_electron_affinity_eV": 3.93}, "film": {"formula": "TiGe2", "space_group": "Fddd", "lattice_lengths_A": [5.016, 8.589, 8.74], "face": "(111)", "cells_in_the_ending": 1, "outer_planes_before_relaxing": "Ge, Ge at 1.0 Å, Ti at 1.3 Å, Ti at 2.3 Å", "on_the_relaxed_bare_face": "each element's outermost atom lies at a depth of 0.0 Å for Ge and 1.0 Å for Ti", "note": "The lattice lengths are the unstrained crystal's, and the bare levels the strained film's.", "bare_work_function_eV": 4.47}, "fit": "3 cells of TiGe₂(111) on 7 of MoTe₂(0001), with [01-1] along [1-100], in 76.2 Å² and 138 atoms; the film is strained by +4.6% and +0.1% in the plane and −0.7% along its normal", "values": {"electron_barrier_eV": 0.48, "hole_barrier_eV": 0.73, "work_of_separation_J_per_m2": 0.39, "shortest_distance_across_A": 3.3, "interface_dipole_eV": 0.06}, "standard_errors": {}, "definitions": {"electron_barrier_eV": "The substrate's conduction edge less the Fermi level.", "hole_barrier_eV": "The Fermi level less the substrate's valence edge.", "work_of_separation_J_per_m2": "The energy to part the interface into two relaxed slabs, with the film still strained.", "shortest_distance_across_A": "The shortest distance between an atom of the substrate and one of the film.", "interface_dipole_eV": "How far joining raises the film's levels against the substrate's, from where a common vacuum level puts them."}, "search": ["the learned potential PET-MAD, with D3's dispersion, relaxed 32 placings, and has a work of separation of 0.52 J/m² for this one", "MoTe₂ ends, before relaxing and in one cell of its face, in Te, Mo at 1.8 Å", "TiGe₂ ends, before relaxing and in one cell of its face, in Ge, Ge at 1.0 Å, Ti at 1.3 Å, Ti at 2.3 Å"], "other_endings": [], "bonding": "shortest distance across 3.30 Å (Ge–Te, the film's atom first); contacts within 1.17 times their covalent radii and 0.7 Å of both atoms' shortest: none", "structure": {"cell_A": [[0.0, 6.142, 0.0], [-12.41, -3.071, 0.0], [0.0, 0.0, 51.84]], "symbols": "Te Mo Te Te Mo Te Te Mo Te Te Mo Te Te Mo Te Te Mo Te Te Mo Te Te Mo Te Te Mo Te Te Mo Te Te Mo Te Te Mo Te Te Mo Te Te Mo Te Te Mo Te Te Mo Te Te Mo Te Te Mo Te Te Mo Te Te Mo Te Te Mo Te Te Mo Te Te Mo Te Te Mo Te Te Mo Te Te Mo Te Te Mo Te Te Mo Te Ge Ge Ti Ti Ge Ge Ge Ge Ti Ti Ge Ge Ge Ge Ti Ti Ge Ge Ge Ge Ti Ti Ge Ge Ge Ge Ti Ti Ge Ge Ge Ge Ti Ti Ge Ge Ge Ge Ti Ti Ge Ge Ge Ge Ti Ti Ge Ge Ge Ge Ti Ti Ge Ge", "substrate_atoms": 84, "positions_from_the_learned_potential_A": [[-8.87, 1.02, 6.77], [-10.64, 2.05, 8.56], [-8.87, 1.02, 10.35], [-10.64, 2.05, 13.83], [-8.86, 1.02, 15.63], [-10.64, 2.05, 17.42], [-8.86, 1.02, 20.95], [-10.64, 2.05, 22.75], [-8.86, 1.02, 24.54], [-10.63, 2.04, 28.03], [-8.85, 1.02, 29.82], [-10.63, 2.04, 31.61], [-5.32, 1.02, 6.77], [-7.1, 2.05, 8.56], [-5.32, 1.02, 10.35], [-7.09, 2.05, 13.83], [-5.32, 1.02, 15.63], [-7.09, 2.05, 17.42], [-5.32, 1.02, 20.95], [-7.09, 2.05, 22.75], [-5.32, 1.02, 24.54], [-7.08, 2.04, 28.03], [-5.31, 1.02, 29.84], [-7.1, 2.04, 31.63], [-7.1, 4.09, 6.77], [-8.87, -1.02, 8.56], [-7.1, 4.09, 10.35], [-8.86, -1.02, 13.83], [-7.09, 4.09, 15.63], [-8.86, -1.02, 17.42], [-7.09, 4.09, 20.95], [-8.86, -1.02, 22.75], [-7.09, 4.09, 24.54], [-8.85, -1.03, 28.03], [-7.09, 4.08, 29.82], [-8.85, -1.02, 31.6], [-1.78, 1.02, 6.77], [-3.55, 2.05, 8.56], [-1.78, 1.02, 10.35], [-3.55, 2.05, 13.83], [-1.77, 1.02, 15.63], [-3.55, 2.05, 17.42], [-1.77, 1.02, 20.95], [-3.55, 2.05, 22.75], [-1.77, 1.02, 24.54], [-3.54, 2.04, 28.04], [-1.76, 1.03, 29.83], [-3.53, 2.04, 31.64], [-3.55, 4.09, 6.77], [-5.33, -1.02, 8.56], [-3.55, 4.09, 10.35], [-5.32, -1.02, 13.83], [-3.55, 4.09, 15.63], [-5.32, -1.02, 17.42], [-3.55, 4.09, 20.95], [-5.32, -1.02, 22.75], [-3.55, 4.09, 24.54], [-5.31, -1.03, 28.04], [-3.53, 4.08, 29.83], [-5.31, -1.05, 31.61], [-10.64, -2.05, 6.77], [-0.01, 2.05, 8.56], [-10.64, -2.05, 10.35], [0.0, 2.05, 13.83], [-10.64, -2.05, 15.63], [0.0, 2.05, 17.42], [-10.64, -2.05, 20.95], [0.0, 2.05, 22.75], [-10.64, -2.05, 24.54], [-12.4, -1.03, 28.03], [-10.62, -2.05, 29.82], [-12.38, -1.04, 31.63], [-0.0, 4.09, 6.77], [-1.78, 5.12, 8.56], [-0.01, 4.09, 10.35], [-1.77, 5.12, 13.83], [0.0, 4.09, 15.63], [-1.77, 5.12, 17.42], [0.0, 4.09, 20.95], [-1.77, 5.12, 22.75], [0.0, 4.09, 24.54], [-1.76, 5.12, 28.04], [-12.4, 1.01, 29.83], [-1.76, 5.12, 31.6], [-2.5, 0.12, 45.07], [-2.65, 3.61, 44.47], [-0.29, 4.82, 44.05], [-0.99, 1.75, 43.16], [-2.7, -0.31, 42.65], [-11.79, 2.83, 41.88], [-1.01, 3.81, 41.53], [-1.85, 0.76, 40.51], [-3.57, 4.87, 40.25], [-0.26, 4.89, 39.24], [-2.01, 2.86, 39.0], [-2.85, -0.21, 37.96], [-0.35, 0.77, 37.56], [-1.16, 3.93, 36.9], [-11.13, 1.85, 36.33], [-3.51, 4.95, 35.48], [-1.18, 0.05, 34.98], [-1.3, 3.53, 34.5], [-10.78, 0.12, 45.07], [-10.92, -2.54, 44.47], [-8.57, -1.32, 44.05], [-9.26, 1.75, 43.16], [-10.97, -0.31, 42.65], [-7.66, -0.25, 41.88], [-9.28, 3.81, 41.53], [-10.12, 0.76, 40.51], [-11.84, -1.28, 40.25], [-8.55, -1.25, 39.23], [-10.28, 2.87, 38.97], [-11.12, -0.22, 37.95], [-8.62, 0.77, 37.55], [-9.41, -2.2, 36.83], [-6.95, -1.2, 36.33], [-11.78, -1.22, 35.4], [-9.45, 0.04, 34.96], [-9.6, 3.45, 34.42], [-6.64, 3.19, 45.07], [-6.79, 0.54, 44.47], [-4.43, 1.75, 44.05], [-5.13, 4.82, 43.16], [-6.83, 2.76, 42.65], [-3.52, 2.83, 41.88], [-5.15, 0.74, 41.53], [-5.99, 3.83, 40.51], [-7.71, 1.79, 40.25], [-4.41, 1.82, 39.25], [-6.15, -0.2, 39.0], [-7.0, 2.86, 37.94], [-4.49, 3.84, 37.59], [-5.29, 0.87, 36.9], [-2.85, 1.85, 36.32], [-7.64, 1.86, 35.4], [-5.3, 3.14, 34.98], [-5.35, 0.5, 34.5]], "relaxed_positions_A": [[-8.87, 1.02, 6.77], [-10.64, 2.05, 8.56], [-8.87, 1.02, 10.35], [-10.64, 2.05, 13.83], [-8.86, 1.02, 15.63], [-10.64, 2.05, 17.42], [-8.86, 1.02, 20.95], [-10.64, 2.05, 22.75], [-8.86, 1.02, 24.54], [-10.63, 2.04, 27.99], [-8.86, 1.03, 29.77], [-10.63, 2.03, 31.58], [-5.32, 1.02, 6.77], [-7.1, 2.05, 8.56], [-5.32, 1.02, 10.35], [-7.09, 2.05, 13.83], [-5.32, 1.02, 15.63], [-7.09, 2.05, 17.42], [-5.32, 1.02, 20.95], [-7.09, 2.05, 22.75], [-5.32, 1.02, 24.54], [-7.08, 2.04, 27.98], [-5.32, 1.02, 29.8], [-7.1, 2.04, 31.58], [-7.1, 4.09, 6.77], [-8.87, -1.02, 8.56], [-7.1, 4.09, 10.35], [-8.86, -1.02, 13.83], [-7.09, 4.09, 15.63], [-8.86, -1.02, 17.42], [-7.09, 4.09, 20.95], [-8.86, -1.02, 22.75], [-7.09, 4.09, 24.54], [-8.86, -1.03, 27.99], [-7.09, 4.08, 29.77], [-8.85, -1.02, 31.56], [-1.78, 1.02, 6.77], [-3.55, 2.05, 8.56], [-1.78, 1.02, 10.35], [-3.55, 2.05, 13.83], [-1.77, 1.02, 15.63], [-3.55, 2.05, 17.42], [-1.77, 1.02, 20.95], [-3.55, 2.05, 22.75], [-1.77, 1.02, 24.54], [-3.54, 2.04, 28.0], [-1.76, 1.03, 29.78], [-3.53, 2.04, 31.6], [-3.55, 4.09, 6.77], [-5.33, -1.02, 8.56], [-3.55, 4.09, 10.35], [-5.32, -1.02, 13.83], [-3.55, 4.09, 15.63], [-5.32, -1.02, 17.42], [-3.55, 4.09, 20.95], [-5.32, -1.02, 22.75], [-3.55, 4.09, 24.54], [-5.31, -1.03, 28.0], [-3.54, 4.08, 29.79], [-5.32, -1.04, 31.56], [-10.64, -2.05, 6.77], [-0.01, 2.05, 8.56], [-10.64, -2.05, 10.35], [0.0, 2.05, 13.83], [-10.64, -2.05, 15.63], [0.0, 2.05, 17.42], [-10.64, -2.05, 20.95], [0.0, 2.05, 22.75], [-10.64, -2.05, 24.54], [-12.4, -1.03, 27.99], [-10.63, -2.06, 29.79], [-12.39, -1.04, 31.58], [-0.0, 4.09, 6.77], [-1.78, 5.12, 8.56], [-0.01, 4.09, 10.35], [-1.77, 5.12, 13.83], [0.0, 4.09, 15.63], [-1.77, 5.12, 17.42], [0.0, 4.09, 20.95], [-1.77, 5.12, 22.75], [0.0, 4.09, 24.54], [-1.77, 5.11, 28.0], [-12.4, 1.01, 29.78], [-1.77, 5.12, 31.55], [-2.56, 0.13, 45.14], [-2.7, 3.61, 44.54], [-0.34, 4.83, 44.12], [-1.04, 1.76, 43.23], [-2.75, -0.3, 42.72], [-11.84, 2.83, 41.95], [-1.06, 3.82, 41.6], [-1.9, 0.77, 40.58], [-3.62, 4.87, 40.32], [-0.27, 4.89, 39.32], [-2.02, 2.87, 39.05], [-2.84, -0.22, 38.03], [-0.38, 0.79, 37.64], [-1.15, 3.96, 36.95], [-11.15, 1.88, 36.43], [-3.5, 4.94, 35.55], [-1.17, 0.03, 35.05], [-1.29, 3.54, 34.55], [-10.83, 0.13, 45.14], [-10.97, -2.53, 44.54], [-8.62, -1.31, 44.12], [-9.31, 1.76, 43.23], [-11.02, -0.3, 42.72], [-7.71, -0.24, 41.95], [-9.33, 3.82, 41.6], [-10.18, 0.77, 40.58], [-11.89, -1.27, 40.32], [-8.56, -1.25, 39.31], [-10.29, 2.87, 39.01], [-11.12, -0.23, 38.01], [-8.66, 0.78, 37.62], [-9.41, -2.18, 36.85], [-6.98, -1.19, 36.41], [-11.77, -1.23, 35.46], [-9.44, 0.03, 35.01], [-9.61, 3.41, 34.45], [-6.69, 3.2, 45.14], [-6.84, 0.54, 44.54], [-4.48, 1.76, 44.12], [-5.18, 4.83, 43.23], [-6.88, 2.77, 42.72], [-3.57, 2.83, 41.95], [-5.2, 0.75, 41.6], [-6.04, 3.84, 40.58], [-7.76, 1.8, 40.32], [-4.42, 1.82, 39.32], [-6.17, -0.2, 39.03], [-7.0, 2.85, 38.0], [-4.53, 3.84, 37.65], [-5.27, 0.89, 36.92], [-2.85, 1.88, 36.43], [-7.63, 1.85, 35.46], [-5.28, 3.12, 35.03], [-5.36, 0.45, 34.51]], "largest_force_eV_per_A": 0.026}, "run_times": ["structure search with the learned potential PET-MAD and D3 (138 atoms): 186 s on 16 vCPUs (AMD EPYC).", "r²SCAN+rVV10 potentials and edges of a bulk crystal in our DFT code (6 atoms): 4 s on 16 vCPUs (AMD EPYC).", "HSE06 band edges of a bulk crystal in our DFT code (6 atoms): 31 s on 16 vCPUs (Intel Xeon).", "r²SCAN+rVV10 relaxation of a slab in our DFT code, 3 runs (54 to 138 atoms): 94 to 872 s each on 16 vCPUs (Intel Xeon).", "r²SCAN+rVV10 single point of a slab in our DFT code (138 atoms): 262 s on 60 vCPUs (AMD EPYC).", "r²SCAN+rVV10 single point of a slab in our DFT code, 2 runs (54 to 84 atoms): 54 to 196 s each on 16 vCPUs (AMD EPYC, Intel Xeon)."]}